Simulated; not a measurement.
{"series": "Ordered monolayers: R = 1H,1H,2H,2H-perfluorohexyl; bare GaN(10-10); 3.04 molecules per nm²", "what_changes": "the head", "about": "These values are gathered from the members' own records, and the series may have further members that aren't given here. A pair of members is compared in the methods that have both. The methods disagree on it if two put it in opposite orders, each by more than any stated margin, and it's otherwise too close to tell if one is within that margin. Signs are counted likewise. A percentage is null where the mean size is within the margin. Agreement between methods doesn't show that they're right.", "quantities": [{"quantity": "the energy of the equation, per molecule, in eV", "methods_and_checks": ["Plane-wave PAW DFT in VASP 6.6.1, at 0 K with no vibrations. rev-vdW-DF2 relaxed the structures, and r²SCAN+rVV10, optB88-vdW and BEEF-vdW are single points on those. These calculations missed our marks against measured monolayers, as their changes of work function are off by 69 to 87%, mostly too negative, and their energies are unchecked. A second, harder search of 55 random layers found a packing over 0.1 eV lower for 3 of them, by up to 0.3 eV (16%). It moved their changes of work function, which depend strongly on the packing, by about 0.14 eV (12%) on average, and by up to 1.6 eV."], "members": [{"member": "R–COOH → RCOO* + H*", "rev-vdW-DF2": -3.93, "r²SCAN+rVV10": -4.35, "optB88-vdW": -4.34, "BEEF-vdW": -3.77}, {"member": "R–PO(OH)₂ → RPO₃H* + H*", "note": "Protons moved as it relaxed. In each cell the molecules have given 2 to the face, where by the equation they give 1. The values are of the relaxed structure.", "rev-vdW-DF2": -5.58, "r²SCAN+rVV10": -6.08, "optB88-vdW": -5.97, "BEEF-vdW": -5.33}, {"member": "R–SH → RS* + H*", "rev-vdW-DF2": -3.12, "r²SCAN+rVV10": -3.41, "optB88-vdW": -3.45, "BEEF-vdW": -3.05}], "agreement": {"margin": 0.1, "all methods": {"on_each_member's_sign": {"agree": 3, "disagree": 0}, "on_each_pair's_order": {"agree": 3, "disagree": 0}}, "r²SCAN+rVV10 against rev-vdW-DF2": {"on_each_member's_sign": {"agree": 3, "disagree": 0}, "on_each_pair's_order": {"agree": 3, "disagree": 0}, "mean_difference": -0.403, "mean_absolute_difference_as_percent_of_the_mean_size": 9.6, "mean_absolute_difference_in_changes_between_members_as_percent_of_their_mean_size": 8.5}, "optB88-vdW against rev-vdW-DF2": {"on_each_member's_sign": {"agree": 3, "disagree": 0}, "on_each_pair's_order": {"agree": 3, "disagree": 0}, "mean_difference": -0.377, "mean_absolute_difference_as_percent_of_the_mean_size": 8.9, "mean_absolute_difference_in_changes_between_members_as_percent_of_their_mean_size": 3.3}, "BEEF-vdW against rev-vdW-DF2": {"on_each_member's_sign": {"agree": 3, "disagree": 0}, "on_each_pair's_order": {"agree": 3, "disagree": 0}, "mean_difference": 0.16, "mean_absolute_difference_as_percent_of_the_mean_size": 3.8, "mean_absolute_difference_in_changes_between_members_as_percent_of_their_mean_size": 7.3}}}, {"quantity": "the change of work function, in eV", "methods_and_checks": ["Plane-wave PAW DFT in VASP 6.6.1, at 0 K with no vibrations. rev-vdW-DF2 relaxed the structures, and r²SCAN+rVV10, optB88-vdW and BEEF-vdW are single points on those. These calculations missed our marks against measured monolayers, as their changes of work function are off by 69 to 87%, mostly too negative, and their energies are unchecked. A second, harder search of 55 random layers found a packing over 0.1 eV lower for 3 of them, by up to 0.3 eV (16%). It moved their changes of work function, which depend strongly on the packing, by about 0.14 eV (12%) on average, and by up to 1.6 eV."], "members": [{"member": "R–COOH → RCOO* + H*", "rev-vdW-DF2": 0.05, "r²SCAN+rVV10": 0.08, "optB88-vdW": 0.06, "BEEF-vdW": 0.15}, {"member": "R–PO(OH)₂ → RPO₃H* + H*", "note": "Protons moved as it relaxed. In each cell the molecules have given 2 to the face, where by the equation they give 1. The values are of the relaxed structure.", "rev-vdW-DF2": 2.29, "r²SCAN+rVV10": 2.44, "optB88-vdW": 2.33, "BEEF-vdW": 2.5}, {"member": "R–SH → RS* + H*", "rev-vdW-DF2": 0.86, "r²SCAN+rVV10": 0.94, "optB88-vdW": 0.88, "BEEF-vdW": 0.99}], "agreement": {"margin": 0.3, "all methods": {"on_each_member's_sign": {"agree": 2, "disagree": 0, "too_close_to_tell": 1}, "on_each_pair's_order": {"agree": 3, "disagree": 0}}, "r²SCAN+rVV10 against rev-vdW-DF2": {"on_each_member's_sign": {"agree": 2, "disagree": 0, "too_close_to_tell": 1}, "on_each_pair's_order": {"agree": 3, "disagree": 0}, "mean_difference": 0.0867, "mean_absolute_difference_as_percent_of_the_mean_size": 8.1, "mean_absolute_difference_in_changes_between_members_as_percent_of_their_mean_size": 5.4}, "optB88-vdW against rev-vdW-DF2": {"on_each_member's_sign": {"agree": 2, "disagree": 0, "too_close_to_tell": 1}, "on_each_pair's_order": {"agree": 3, "disagree": 0}, "mean_difference": 0.0233, "mean_absolute_difference_as_percent_of_the_mean_size": 2.2, "mean_absolute_difference_in_changes_between_members_as_percent_of_their_mean_size": 1.3}, "BEEF-vdW against rev-vdW-DF2": {"on_each_member's_sign": {"agree": 2, "disagree": 0, "too_close_to_tell": 1}, "on_each_pair's_order": {"agree": 3, "disagree": 0}, "mean_difference": 0.147, "mean_absolute_difference_as_percent_of_the_mean_size": 13.7, "mean_absolute_difference_in_changes_between_members_as_percent_of_their_mean_size": 4.9}}}]}